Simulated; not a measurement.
{"formula": "Sr2(AsO4)Br", "space_group": "Pbcm", "property": "band gap", "method": {"name": "HSE06, without phonons or spin–orbit coupling, but for the values that name the coupling", "program": "dft", "known_error": "In our tests on crystals other than halides to which it gave 4 to 6 eV, HSE06 missed 14 measured band gaps by 0.4 eV on average, nearly always too narrow, and 28 edges of absorption by as much, either way."}, "values": {"band_gap_eV": 5.17, "gap_type": "direct", "valence_top_at": "Γ", "conduction_bottom_at": "Γ", "least_direct_gap_eV": 5.17, "band_gap_with_spin_orbit_eV": 5.14}, "structure": {"cell": {"a": 6.531, "b": 7.513, "c": 11.588}, "sites": [["Sr", "4c", 0.12, 0.25, 0], ["Sr", "4d", 0.3829, 0.53, 0.25], ["As", "4c", 0.6211, 0.25, 0], ["O", "8e", 0.2245, 0.5756, 0.0298], ["O", "8e", 0.4641, 0.2313, 0.6167], ["Br", "4d", 0.0598, 0.8726, 0.25]], "relaxed_in": "r²SCAN", "starting_structure": "a guess, made by putting other elements into another crystal's structure, and relaxing or resizing it with learned potentials"}, "ground_state": {"method": "r²SCAN", "program": "dft", "energy_above_hull_meV_per_atom": 0, "band_gap_eV": 4.46, "magnetic_order": "none"}, "notes_on_the_results": {"notes": ["The gap with spin–orbit coupling is HSE06's, less the 0.03 eV that the coupling takes from the gap in r²SCAN on this structure."]}, "run_times": {"this_property": ["HSE06 single point with band energies (32 atoms, 12 k-points, bands at 6 k-points): 14 s on 16 vCPUs (AMD EPYC).", "r²SCAN+SOC single point with band energies (32 atoms, 18 k-points, with a search for the band edges over many further k-points): 36 s on 16 vCPUs (Intel Xeon).", "Together these used 13 vCPU-minutes.", "Of these, the runs added for a study of the band edges with spin–orbit coupling (methods run: r²SCAN+SOC) used 9.6 vCPU-minutes.", "A calculation may also rest on runs that weren't added for it."]}}